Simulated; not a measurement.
{"property": "how strain changes a point defect's energies", "host": "diamond", "formula": "C", "defect": "Se on a site of C", "symbol": "Se_C", "method": "Plane-wave PAW DFT, in a supercell of 256 sites with one k-point away from Γ, Gaussian smearing of 0.01 eV and no symmetry, at 0 K and without vibrations, dispersion or spin–orbit coupling. Each charge starts from its own lowest site, structure and spin, which a search of many sites, rebonded shapes and random moves had found in r²SCAN and HSE06, without strain. HSE06 relaxed the atoms to 0.005 eV/Å without strain, and to 0.01 at each strain of the series. DD-r²SCAN and r²SCAN each moved the atoms again, without strain. Each method has its own lattice and elastic constants, and its cutoff's middle is 390 eV in HSE06, 450 eV in DD-r²SCAN and 450 eV in r²SCAN. DD-r²SCAN is a dielectric-dependent global hybrid on r²SCAN, whose 17.3% of exact exchange is the inverse of r²SCAN's optical permittivity. G₀W₀ gives only the slope of the host's gap, on r²SCAN's orbitals and lattice and among 6×6×6 k-points. Each relaxed cell was searched for lower electronic states, with an open shell's net spin held. A strained one starts from the unstrained structure and magnetic order, so another form may come lower under strain. Dipoles come from the stress less the perfect supercell's, averaged over the defect's own symmetry. Charged formation energies have Kumagai and Oba's correction, with r²SCAN's static permittivity and its slope in the strain. Their dipoles take the band edge's own slope, in place of the program's estimated offset.", "known_error": "Against measurements, and as a share of their mean size, HSE06 missed the volumes of 12 dopants in Si, Ge, GaAs and diamond by 20% on average, the pressure shifts of 16 levels in Si, Ge, GaAs and InP by 19%, and the traceless dipoles of 6 defects in Si and diamond by 26%, with every clear sign right. Most of those levels' shifts are largely the band's own. No other host was checked, and so no oxide or nitride.", "definitions": "Strain and stress are positive in tension. The conventional cell's a lies along x and its b in the plane of x and y, and tensors are listed as xx, yy, zz, yz, xz and xy. The elastic dipole is minus the formation energy's slope in the strain, with the atoms' chemical potentials fixed. The relaxation volume is that energy's slope in the pressure, where 1 Å³ is 6.24 meV/GPa. It's the crystal's change of volume at a fixed number of sites. An atom's listed neighbours are only its nearest, and may leave out bonds that are over about a tenth longer. A charged defect's values depend on where its electrons go, and have the Fermi level tied to the valence band's top unless they name the conduction band. Where a strain splits either edge, dipoles and slopes take its mean, while the series takes the highest valence state and the lowest conduction one. Under biaxial strain the crystal is a film on the named plane with a free face, and under uniaxial stress a bar along the named direction with free sides, both by linear elasticity. Slopes are for the printed orientation under each equivalent plane or direction. The series takes at each sign the one that lowers the energy most, as if the defect could turn. Each charge is oriented and turned by itself, so the difference of two charges' printed slopes needn't be a level's.", "notes": ["By the search it can also take the charge -2, at which it wasn't strained.", "At a biaxial strain of +1% in HSE06, the charge +1 may have changed its form, as its energy is 22 meV lower than the stresses account for.", "At a uniaxial strain of +1% in HSE06, the charge +1 may have changed its form, as its energy is 26 meV lower than the stresses account for.", "At a biaxial strain of +1% in HSE06, the charge 0 may have changed its form, as an atom moved 0.23 Å and its energy is 117 meV lower than the stresses account for.", "At a uniaxial strain of +1% in HSE06, the charge 0 may have changed its form, as an atom moved 0.23 Å and its energy is 133 meV lower than the stresses account for."], "host_crystal": {"space_group": "Fd-3m", "a_b_c_Å": {"HSE06": [3.545, 3.545, 3.545], "DD-r²SCAN": [3.546, 3.546, 3.546], "r²SCAN": [3.56, 3.56, 3.56]}, "volume_per_atom_Å3": {"HSE06": 5.57, "DD-r²SCAN": 5.57, "r²SCAN": 5.64}, "bulk_modulus_GPa": {"HSE06": 471, "DD-r²SCAN": 471, "r²SCAN": 451}, "elastic_constants_in_HSE06_GPa": {"C11": 1138, "C12": 137, "C44": 609}, "band_gap_eV": {"HSE06": 5.33, "DD-r²SCAN": 5.62, "r²SCAN": 4.36}, "gap_under_pressure_meV_per_GPa": {"HSE06": 5.3, "DD-r²SCAN": 5.4, "r²SCAN": 5.1, "G₀W₀": 6.2}, "dipole_to_add_per_unit_charge_for_the_conduction_band_in_HSE06_eV": [2.5, 2.5, 2.5, 0.0, 0.0, 0.0]}, "states": [{"charge": 2, "net_spin_μB": 0, "structure_in_HSE06": {"point_group_within_0.04_Å": "-43m", "in_words": "One Se has 4 C at 1.77 Å, and lies on a site of C, which in the perfect crystal has 4 neighbours at a mean 1.53 Å.", "nearest_atoms_Å": ["Se 0.00 0.00 0.00", "C 1.02 -1.02 -1.02", "C -1.02 1.02 -1.02", "C -1.02 -1.02 1.02", "C 1.02 1.02 1.02"]}, "Bader_charges_and_volumes_in_HSE06": "Se +1.12 e and 9.4 Å³", "elastic_dipole_eV": {"HSE06": [32.9, 32.9, 32.9, 0.0, 0.0, 0.0], "DD-r²SCAN": [33.3, 33.3, 33.3, 0.0, 0.0, 0.0], "r²SCAN": [32.8, 32.8, 32.8, 0.0, 0.0, 0.0]}, "relaxation_volume_Å3": {"HSE06": 11.2, "DD-r²SCAN": 11.3, "r²SCAN": 11.6}, "relaxation_volume_with_the_Fermi_level_at_the_conduction_band_Å3": {"HSE06": 12.9, "DD-r²SCAN": 13.1, "r²SCAN": 13.3}, "slopes_of_the_formation_energy": {"meV_per_%_of_biaxial_strain": {"(0 0 1), (0 1 0), (1 0 0)": {"HSE06": -579, "DD-r²SCAN": -591, "r²SCAN": -585}}, "meV_per_%_of_strain_under_uniaxial_stress": {"[1 1 0], [1 -1 0], [1 0 -1], [0 1 1], [1 0 1], [0 1 -1]": {"HSE06": -286, "DD-r²SCAN": -293, "r²SCAN": -289}}}}, {"charge": 1, "net_spin_μB": 1, "structure_in_HSE06": {"point_group_within_0.04_Å": "3m", "in_words": "One Se has 4 C at 1.79 to 1.84 Å, and lies 0.16 Å from a site of C, which in the perfect crystal has 4 neighbours at a mean 1.53 Å. The host's other largest moves are C by 0.30 Å, C by 0.30 Å and C by 0.30 Å. The largest moments, in μB, are 0.27 on Se, 0.11 on C, 0.10 on C and 0.10 on C.", "nearest_atoms_Å": ["Se 0.00 0.00 0.00", "C 0.95 -0.95 -1.19", "C -1.19 -0.95 0.95", "C 0.95 1.19 0.94", "C -1.06 1.06 -1.06"]}, "Bader_charges_and_volumes_in_HSE06": "Se +1.09 e and 9.6 Å³", "elastic_dipole_eV": {"HSE06": [35.0, 35.0, 35.0, 6.3, -6.3, 6.3], "DD-r²SCAN": [35.4, 35.4, 35.4, 6.3, -6.3, 6.3], "r²SCAN": [34.9, 34.9, 34.9, 6.3, -6.3, 6.3]}, "relaxation_volume_Å3": {"HSE06": 11.9, "DD-r²SCAN": 12.0, "r²SCAN": 12.4}, "relaxation_volume_with_the_Fermi_level_at_the_conduction_band_Å3": {"HSE06": 12.8, "DD-r²SCAN": 12.9, "r²SCAN": 13.2}, "slopes_of_the_formation_energy": {"meV_per_%_of_biaxial_strain": {"(0 0 1), (0 1 0), (1 0 0)": {"HSE06": -615, "DD-r²SCAN": -629, "r²SCAN": -622}}, "meV_per_%_of_strain_under_uniaxial_stress": {"[1 1 0], [1 0 -1], [0 1 1]": {"HSE06": -368, "DD-r²SCAN": -375, "r²SCAN": -371}, "[1 -1 0], [1 0 1], [0 1 -1]": {"HSE06": -241, "DD-r²SCAN": -248, "r²SCAN": -243}}}}, {"charge": 0, "net_spin_μB": 0, "structure_in_HSE06": {"point_group_within_0.04_Å": "3m", "in_words": "One Se has 4 C at 1.82 to 1.90 Å, and lies 0.27 Å from a site of C, which in the perfect crystal has 4 neighbours at a mean 1.53 Å. The host's other largest moves are C by 0.36 Å, C by 0.36 Å and C by 0.36 Å.", "nearest_atoms_Å": ["Se 0.00 0.00 0.00", "C -0.89 0.89 -1.31", "C -0.89 -1.31 0.89", "C 1.31 0.89 0.89", "C 1.09 -1.09 -1.09"]}, "Bader_charges_and_volumes_in_HSE06": "Se +1.04 e and 9.6 Å³", "elastic_dipole_eV": {"HSE06": [37.7, 37.7, 37.7, -11.7, 11.7, 11.7], "DD-r²SCAN": [38.2, 38.2, 38.2, -11.6, 11.6, 11.6], "r²SCAN": [37.5, 37.5, 37.5, -11.6, 11.6, 11.6]}, "relaxation_volume_Å3": {"HSE06": 12.8, "DD-r²SCAN": 13.0, "r²SCAN": 13.3}, "slopes_of_the_formation_energy": {"meV_per_%_of_biaxial_strain": {"(0 0 1), (0 1 0), (1 0 0)": {"HSE06": -663, "DD-r²SCAN": -679, "r²SCAN": -670}}, "meV_per_%_of_strain_under_uniaxial_stress": {"[1 1 0], [1 0 1], [0 1 -1]": {"HSE06": -446, "DD-r²SCAN": -453, "r²SCAN": -448}, "[1 -1 0], [1 0 -1], [0 1 1]": {"HSE06": -210, "DD-r²SCAN": -219, "r²SCAN": -213}}}}], "levels": [{"transition": "(+2/+1)", "above_the_valence_band_eV": {"HSE06": 2.91, "DD-r²SCAN": 3.02, "r²SCAN": 2.28}, "growth_of_its_distance_from_the_valence_band_meV_per_GPa": {"HSE06": 4, "DD-r²SCAN": 4, "r²SCAN": 5}, "growth_of_its_distance_from_the_conduction_band_meV_per_GPa": {"HSE06": 1, "DD-r²SCAN": 1, "r²SCAN": 0}}, {"transition": "(+1/0)", "above_the_valence_band_eV": {"HSE06": 3.88, "DD-r²SCAN": 4.1, "r²SCAN": 3.26}, "growth_of_its_distance_from_the_valence_band_meV_per_GPa": {"HSE06": 6, "DD-r²SCAN": 6, "r²SCAN": 6}, "growth_of_its_distance_from_the_conduction_band_meV_per_GPa": {"HSE06": 0, "DD-r²SCAN": 0, "r²SCAN": -1}}], "agreement_of_the_methods": "Each of the defect's volumes and slopes has 3 methods. Of the 15 that aren't close to zero, they agree on every sign, and their range is a median 3% of the largest size. They agree on the order of the charges' volumes.", "series_in_HSE06": {"hydrostatic_pressure": {"volume_change_%": [-1.5, 0.0, 1.5], "pressure_GPa": [7.27, 0.0, -6.85], "band_gap_eV": [5.365, 5.327, 5.29], "charge_+2": {"change_in_formation_energy_meV": [500, 0, -486], "the_same_at_the_conduction_band_meV": [576, 0, -560], "mean_distance_from_Se_to_its_4_nearest_C_Å": [1.762, 1.771, 1.779]}, "charge_+1": {"change_in_formation_energy_meV": [531, 0, -518], "the_same_at_the_conduction_band_meV": [569, 0, -555], "mean_distance_from_Se_to_its_4_nearest_C_Å": [1.794, 1.803, 1.812]}, "charge_0": {"change_in_formation_energy_meV": [572, 0, -559], "mean_distance_from_Se_to_its_4_nearest_C_Å": [1.83, 1.839, 1.848]}, "(+2/+1)_above_the_valence_band_eV": [2.945, 2.914, 2.882], "(+1/0)_above_the_valence_band_eV": [3.922, 3.881, 3.84]}, "biaxial_strain_on_(0 0 1)_unless_another_is_named": {"strain_%": [-2.0, -1.0, 0.0, 1.0, 2.0], "stress_GPa": [-26.75, -12.89, 0.0, 11.97, 23.08], "volume_change_per_unit_strain": 1.76, "band_gap_eV": [5.068, 5.2, 5.327, 4.951, 4.59], "rise_of_the_valence_top_beyond_its_mean_slope_meV": [146, 69, 0, 130, 254], "what_spin–orbit_coupling_would_add_to_that_rise_meV": [0, 0, 0, -5, -5], "charge_+2": {"change_in_formation_energy_meV": [1472, 723, 0, -312, -624], "the_same_at_the_conduction_band_meV": [954, 469, 0, -1064, -2098], "mean_distance_from_Se_to_its_4_nearest_C_Å": [1.751, 1.761, 1.771, 1.78, 1.79]}, "charge_+1": {"change_in_formation_energy_meV": [1318, 663, 0, -571, -1179], "the_same_at_the_conduction_band_meV": [1059, 536, 0, -947, -1916], "mean_distance_from_Se_to_its_4_nearest_C_Å": [1.782, 1.792, 1.803, 1.81, 1.818]}, "charge_0": {"change_in_formation_energy_meV": [1208, 621, 0, -900, -1791], "mean_distance_from_Se_to_its_4_nearest_C_Å": [1.814, 1.826, 1.839, 1.83, 1.837]}, "(+2/+1)_above_the_valence_band_eV": [2.76, 2.854, 2.914, 2.655, 2.358], "(+1/0)_above_the_valence_band_eV": [3.77, 3.839, 3.881, 3.553, 3.269]}, "uniaxial_stress_along_[1 1 0]_unless_another_is_named": {"strain_%": [-1.0, 0.0, 1.0], "stress_GPa": [-12.67, 0.0, 11.93], "volume_change_per_unit_strain": 0.87, "band_gap_eV": [5.246, 5.327, 5.129], "rise_of_the_valence_top_beyond_its_mean_slope_meV": [52, 0, 63], "what_spin–orbit_coupling_would_add_to_that_rise_meV": [-4, 0, -4], "charge_+2": {"change_in_formation_energy_meV": [393, 0, -158], "the_same_at_the_conduction_band_meV": [231, 0, -554], "mean_distance_from_Se_to_its_4_nearest_C_Å": [1.766, 1.771, 1.775]}, "charge_+1": {"direction": ["[1 -1 0]", null, "[1 1 0]"], "change_in_formation_energy_meV": [294, 0, -402], "the_same_at_the_conduction_band_meV": [213, 0, -601], "mean_distance_from_Se_to_its_4_nearest_C_Å": [1.798, 1.803, 1.807]}, "charge_0": {"direction": ["[1 -1 0]", null, "[1 1 0]"], "change_in_formation_energy_meV": [208, 0, -716], "mean_distance_from_Se_to_its_4_nearest_C_Å": [1.834, 1.839, 1.827]}, "(+2/+1)_above_the_valence_band_eV": [2.815, 2.914, 2.67], "(+1/0)_above_the_valence_band_eV": [3.795, 3.881, 3.568]}}, "run_times": ["HSE06 relaxation and search for lower states of the perfect supercell, in the DFT code (256 atoms): 571 s on 8 vCPUs (AMD EPYC).", "HSE06 relaxation and search for lower states, in the DFT code, 5 runs (256 atoms): 25 to 52 s each on one H100.", "HSE06 relaxations and searches for lower states under strain of the perfect supercell, in the DFT code, 2 runs (256 atoms): 35 to 40 s each on one H200.", "HSE06 relaxations and searches for lower states under strain of the perfect supercell, in the DFT code, 2 runs (256 atoms): 37 to 60 s each on one H100.", "HSE06 relaxations and searches for lower states under strain, in the DFT code, 3 runs (256 atoms): 142 to 194 s each on one H100.", "DD-r²SCAN relaxation and search for lower states of the perfect supercell, in the DFT code (256 atoms): 37 s on one H200.", "DD-r²SCAN relaxation and search for lower states, in the DFT code, 3 runs (256 atoms): 33 to 43 s each on one H100.", "r²SCAN relaxation and search for lower states of the perfect supercell, in the DFT code (256 atoms): 114 s on 8 vCPUs (AMD EPYC).", "r²SCAN relaxation and search for lower states, in the DFT code, 3 runs (256 atoms): 141 to 314 s each on 8 vCPUs (AMD EPYC 9755, Intel Xeon)."]}